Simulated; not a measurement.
{"material": "R-3m NaInSe₂(10-14) on F-43m CdSe(110)", "family": "junctions of semiconductors and insulators", "design": {"substrate": "CdSe F-43m", "film": "NaInSe2", "fit": 1}, "method": "One abrupt interface between two stoichiometric slabs in vacuum, at 0 K, with the film strained to the substrate. Indices are on the axes of each space group's standard setting. Each crystal was relaxed beforehand in r²SCAN+rVV10 in VASP. The learned potential PET-MAD ranked its faces and endings, and with D3 chose the arrangement, and but for magnetic metals and some other magnets set the film's thinning and inner displacements and each slab's far face, which DFT holds as they are. r²SCAN+rVV10 in our DFT code (PAW, 480 eV, dipole correction) relaxed up to 6 Å on each side of the interface, and the same atoms of each slab alone, for up to three pairs of endings. The values are those of the pair with the highest work of separation less the cost of its two cuts, which is the potential's less what the bare slabs gain in DFT. Band edges are those of the unstrained bulk crystals in HSE06, plus any spin–orbit shift from r²SCAN in VASP, lined up by the atoms' potentials in each slab's middle, and followed to the interface along any field there.", "check_against_measurements": {"summary": "The valence offsets were compared with published measurements on 103 pairs, whatever face was measured, and the conduction offsets on 40, many of them derived from measured gaps. They were 0.91 and 0.93 eV off (root mean square). Half of the valence offsets were within 0.38 eV, but 19 missed by over 1 eV, and the worst by 3.9 eV. Sorted afterwards, those with a face that is said to be made neutral by a partly filled plane, or with a warning of a field, did no better than predicting no change, and those with a gap of over 6 eV were about 1.2 eV off. The work and the dipole are unchecked. About a fifth of the library was added after this comparison: most of its magnets, ordered alloys and semimetals, every crystal of over 24 atoms, and those with Pr, Nd or a noble gas.", "properties": {"valence offset": {"bar": "missed, with a mean error in a change of 0.92 eV, against a bar of 0.35 and 1.76 for predicting no change", "least_change_taken_as_resolved": "0.95 eV"}, "conduction offset": {"bar": "missed, with a mean error in a change of 0.70 eV, against a bar of 0.35 and 1.42 for predicting no change", "least_change_taken_as_resolved": "0.95 eV"}}}, "known_limit": "Our DFT code often warns that a k-mesh, which is shifted off Γ, lacks the crystal's symmetry. For 107 bulk crystals with that warning, the HSE06 gaps were within 0.1 eV of VASP's. Its effect on the slabs is untested.", "warnings": ["Nothing tests how far the two crystals would react in time, or whether this interface could be grown. Other faces, endings or oxygen contents can give very different values."], "substrate": {"formula": "CdSe", "space_group": "F-43m", "lattice_lengths_A": [6.111, 6.111, 6.111], "face": "(110)", "cells_in_the_ending": 1, "outer_planes_before_relaxing": "CdSe, CdSe at 2.2 Å", "on_the_relaxed_bare_face": "each element's outermost atom lies at a depth of 0.0 Å for Se and 0.7 Å for Cd", "hse06_gap_eV": 1.39, "r2scan_rvv10_gap_without_spin_orbit_coupling_eV": 1.01, "spin_orbit_coupling_included": true, "bare_ionisation_energy_eV": 6.18, "bare_electron_affinity_eV": 4.79}, "film": {"formula": "NaInSe2", "space_group": "R-3m", "lattice_lengths_A": [3.979, 3.979, 20.692], "face": "(10-14)", "cells_in_the_ending": 1, "outer_planes_before_relaxing": "NaInSe₂, NaInSe₂ at 3.0 Å", "on_the_relaxed_bare_face": "each element's outermost atom lies at a depth of 0.0 Å for Se, 0.2 Å for Na and 0.5 Å for In", "note": "The lattice lengths are the unstrained crystal's, and the bare levels the strained film's.", "hse06_gap_eV": 1.78, "r2scan_rvv10_gap_without_spin_orbit_coupling_eV": 1.46, "spin_orbit_coupling_included": true, "bare_ionisation_energy_eV": 5.55, "bare_electron_affinity_eV": 3.77}, "fit": "3 cells of NaInSe₂(10-14) on 4 of CdSe(110), with [20-2-1] along [1-10], in 105.6 Å² and 184 atoms; the film is strained by +4.3% and +2.4% in the plane and −1.7% along its normal", "values": {"valence_offset_eV": -0.3, "conduction_offset_eV": 0.09, "work_of_separation_J_per_m2": 0.52, "shortest_distance_across_A": 2.71, "interface_dipole_eV": -0.93, "alignment": "between types I and II, as the two conduction edges are nearly level"}, "standard_errors": {}, "definitions": {"valence_offset_eV": "The film's valence edge less the substrate's.", "conduction_offset_eV": "The film's conduction edge less the substrate's.", "work_of_separation_J_per_m2": "The energy to part the interface into two relaxed slabs, with the film still strained.", "shortest_distance_across_A": "The shortest distance between an atom of the substrate and one of the film.", "interface_dipole_eV": "How far joining raises the film's levels against the substrate's, from where a common vacuum level puts them."}, "search": ["the learned potential PET-MAD, with D3's dispersion, relaxed 32 placings, and has a work of separation of 0.53 J/m² for this one", "CdSe ends, before relaxing and in one cell of its face, in CdSe, CdSe at 2.2 Å", "NaInSe₂ ends, before relaxing and in one cell of its face, in NaInSe₂, NaInSe₂ at 3.0 Å"], "other_endings": [], "bonding": "shortest distance across 2.71 Å (Se–Cd, the film's atom first); contacts within 1.17 times their covalent radii and 0.7 Å of both atoms' shortest: Se–Cd 3.8 per nm² at 2.71–2.84 Å, In–Se 1.9 per nm² at 2.74–2.75 Å, Na–Se 1.9 per nm² at 2.76–2.83 Å", "structure": {"cell_A": [[8.642, 0.0, 0.0], [0.0, 12.222, 0.0], [0.0, 0.0, 57.6]], "symbols": "Cd Se Cd Se Cd Se Cd Se Cd Se Cd Se Cd Se Cd Se Cd Se Cd Se Cd Se Cd Se Cd Se Cd Se Cd Se Cd Se Cd Se Cd Se Cd Se Cd Se Cd Se Cd Se Cd Se Cd Se Cd Se Cd Se Cd Se Cd Se Cd Se Cd Se Cd Se Cd Se Cd Se Cd Se Cd Se Cd Se Cd Se Cd Se Cd Se Cd Se Cd Se Cd Se Cd Se Cd Se Se Na In Se Se Na In Se Se Na In Se Se Na In Se Se Na In Se Se Na In Se Se Na In Se Se Na In Se Se Na In Se Se Na In Se Se Na In Se Se Na In Se Se Na In Se Se Na In Se Se Na In Se Se Na In Se Se Na In Se Se Na In Se Se Na In Se Se Na In Se Se Na In Se Se Na In Se Se Na In Se Se Na In Se", "substrate_atoms": 88, "positions_from_the_learned_potential_A": [[0.0, 0.48, 7.36], [2.17, 1.69, 6.63], [2.17, 3.07, 8.85], [0.0, 4.6, 9.02], [0.01, 0.04, 11.18], [2.16, 1.57, 11.09], [2.16, 3.06, 13.28], [0.0, 4.58, 13.28], [0.0, 0.0, 15.44], [2.16, 1.53, 15.44], [2.16, 3.06, 17.6], [0.0, 4.58, 17.6], [0.0, 0.0, 19.77], [2.16, 1.53, 19.77], [2.16, 3.06, 21.93], [0.0, 4.58, 21.93], [0.02, 12.07, 24.18], [2.16, 1.41, 24.02], [2.16, 3.22, 25.91], [8.57, 4.55, 26.0], [0.01, 0.48, 28.23], [2.17, 1.96, 28.22], [0.0, 6.59, 7.36], [2.17, 7.8, 6.63], [2.17, 9.18, 8.85], [0.0, 10.71, 9.02], [0.01, 6.15, 11.18], [2.16, 7.68, 11.09], [2.16, 9.17, 13.28], [0.0, 10.69, 13.28], [0.0, 6.11, 15.44], [2.16, 7.64, 15.44], [2.16, 9.17, 17.6], [0.0, 10.69, 17.6], [0.0, 6.11, 19.77], [2.16, 7.64, 19.77], [2.16, 9.17, 21.93], [0.0, 10.69, 21.93], [0.0, 6.24, 24.01], [2.16, 7.77, 24.17], [2.17, 9.15, 26.5], [0.0, 10.71, 26.49], [8.54, 5.82, 28.28], [2.14, 7.2, 28.29], [4.33, 0.48, 7.36], [6.49, 1.69, 6.63], [6.49, 3.07, 8.85], [4.32, 4.6, 9.02], [4.33, 0.04, 11.18], [6.49, 1.57, 11.09], [6.48, 3.06, 13.28], [4.32, 4.58, 13.28], [4.32, 0.0, 15.44], [6.48, 1.53, 15.44], [6.48, 3.06, 17.6], [4.32, 4.58, 17.6], [4.32, 0.0, 19.77], [6.48, 1.53, 19.77], [6.48, 3.06, 21.93], [4.32, 4.58, 21.93], [4.3, 12.08, 24.18], [6.48, 1.33, 23.94], [6.48, 2.96, 25.95], [4.39, 4.54, 25.98], [4.32, 0.42, 28.3], [6.49, 1.89, 28.31], [4.33, 6.59, 7.36], [6.49, 7.8, 6.63], [6.49, 9.18, 8.85], [4.32, 10.71, 9.02], [4.33, 6.15, 11.18], [6.49, 7.68, 11.09], [6.48, 9.17, 13.28], [4.32, 10.69, 13.28], [4.32, 6.11, 15.44], [6.48, 7.64, 15.44], [6.48, 9.17, 17.6], [4.32, 10.69, 17.6], [4.32, 6.11, 19.77], [6.48, 7.64, 19.77], [6.48, 9.17, 21.93], [4.32, 10.69, 21.93], [4.32, 6.25, 24.0], [6.48, 7.76, 24.13], [6.48, 9.13, 26.43], [4.32, 10.72, 26.48], [4.41, 5.81, 28.24], [6.48, 7.42, 28.4], [3.62, 2.76, 50.97], [1.19, 0.73, 50.79], [5.37, 0.73, 50.51], [7.35, 10.9, 50.69], [5.57, 0.72, 47.89], [3.2, 2.76, 48.01], [7.53, 2.76, 47.96], [0.82, 0.72, 47.87], [7.55, 2.77, 45.21], [5.18, 0.71, 45.12], [0.86, 0.71, 45.12], [2.81, 10.87, 45.03], [0.9, 0.73, 42.39], [7.18, 2.74, 42.3], [2.86, 2.75, 42.3], [4.81, 0.69, 42.21], [2.9, 2.77, 39.57], [0.53, 0.71, 39.48], [4.85, 0.71, 39.48], [6.8, 10.87, 39.39], [4.89, 0.73, 36.75], [2.52, 2.74, 36.66], [6.84, 2.75, 36.66], [0.15, 0.69, 36.57], [6.91, 2.75, 33.87], [4.53, 0.68, 33.85], [0.15, 0.69, 33.85], [2.11, 10.93, 33.98], [0.34, 0.52, 31.05], [6.53, 2.92, 30.94], [2.24, 2.7, 30.87], [4.13, 0.55, 31.0], [3.62, 10.91, 50.97], [1.19, 8.88, 50.79], [5.37, 8.88, 50.51], [7.35, 6.83, 50.69], [5.57, 8.87, 47.89], [3.2, 10.91, 48.01], [7.53, 10.91, 47.96], [0.82, 8.87, 47.87], [7.55, 10.91, 45.21], [5.18, 8.86, 45.12], [0.86, 8.86, 45.12], [2.81, 6.8, 45.03], [0.9, 8.88, 42.39], [7.18, 10.89, 42.3], [2.86, 10.9, 42.3], [4.81, 8.84, 42.21], [2.9, 10.91, 39.57], [0.53, 8.86, 39.48], [4.85, 8.86, 39.48], [6.8, 6.8, 39.39], [4.89, 8.88, 36.75], [2.52, 10.89, 36.66], [6.84, 10.9, 36.66], [0.15, 8.84, 36.57], [6.86, 10.9, 33.94], [4.5, 8.86, 33.85], [0.18, 8.84, 33.86], [2.12, 6.75, 33.74], [0.28, 8.92, 31.19], [6.49, 10.81, 30.99], [2.3, 10.82, 31.39], [4.12, 8.95, 31.0], [3.62, 6.84, 50.97], [1.19, 4.8, 50.79], [5.37, 4.8, 50.51], [7.35, 2.76, 50.69], [5.57, 4.8, 47.89], [3.2, 6.83, 48.01], [7.53, 6.83, 47.96], [0.82, 4.79, 47.87], [7.55, 6.84, 45.21], [5.18, 4.78, 45.12], [0.86, 4.79, 45.12], [2.81, 2.73, 45.03], [0.9, 4.8, 42.39], [7.18, 6.82, 42.3], [2.86, 6.82, 42.3], [4.81, 4.76, 42.21], [2.9, 6.84, 39.57], [0.53, 4.78, 39.48], [4.85, 4.79, 39.48], [6.8, 2.73, 39.39], [4.89, 4.8, 36.75], [2.52, 6.82, 36.66], [6.84, 6.82, 36.66], [0.15, 4.76, 36.57], [6.89, 6.77, 33.92], [4.48, 4.78, 33.75], [0.21, 4.77, 33.82], [2.09, 2.74, 33.62], [0.31, 4.78, 30.84], [6.44, 6.96, 31.12], [2.27, 6.96, 31.01], [4.1, 4.78, 30.74]], "relaxed_positions_A": [[0.0, 0.48, 7.36], [2.17, 1.69, 6.63], [2.17, 3.07, 8.85], [0.0, 4.6, 9.02], [0.01, 0.04, 11.18], [2.16, 1.57, 11.09], [2.16, 3.06, 13.28], [0.0, 4.58, 13.28], [0.0, 0.0, 15.44], [2.16, 1.53, 15.44], [2.16, 3.06, 17.6], [0.0, 4.58, 17.6], [0.0, 0.0, 19.77], [2.16, 1.53, 19.77], [2.16, 3.06, 21.93], [0.0, 4.58, 21.93], [0.02, 12.07, 24.18], [2.16, 1.41, 24.02], [2.16, 3.22, 25.91], [8.57, 4.55, 26.0], [0.01, 0.48, 28.23], [2.17, 1.96, 28.22], [0.0, 6.59, 7.36], [2.17, 7.8, 6.63], [2.17, 9.18, 8.85], [0.0, 10.71, 9.02], [0.01, 6.15, 11.18], [2.16, 7.68, 11.09], [2.16, 9.17, 13.28], [0.0, 10.69, 13.28], [0.0, 6.11, 15.44], [2.16, 7.64, 15.44], [2.16, 9.17, 17.6], [0.0, 10.69, 17.6], [0.0, 6.11, 19.77], [2.16, 7.64, 19.77], [2.16, 9.17, 21.93], [0.0, 10.69, 21.93], [0.0, 6.24, 24.01], [2.16, 7.77, 24.17], [2.17, 9.15, 26.5], [0.0, 10.71, 26.49], [8.54, 5.82, 28.28], [2.14, 7.2, 28.29], [4.33, 0.48, 7.36], [6.49, 1.69, 6.63], [6.49, 3.07, 8.85], [4.32, 4.6, 9.02], [4.33, 0.04, 11.18], [6.49, 1.57, 11.09], [6.48, 3.06, 13.28], [4.32, 4.58, 13.28], [4.32, 0.0, 15.44], [6.48, 1.53, 15.44], [6.48, 3.06, 17.6], [4.32, 4.58, 17.6], [4.32, 0.0, 19.77], [6.48, 1.53, 19.77], [6.48, 3.06, 21.93], [4.32, 4.58, 21.93], [4.3, 12.08, 24.18], [6.48, 1.33, 23.94], [6.48, 2.96, 25.95], [4.39, 4.54, 25.98], [4.32, 0.42, 28.3], [6.49, 1.89, 28.31], [4.33, 6.59, 7.36], [6.49, 7.8, 6.63], [6.49, 9.18, 8.85], [4.32, 10.71, 9.02], [4.33, 6.15, 11.18], [6.49, 7.68, 11.09], [6.48, 9.17, 13.28], [4.32, 10.69, 13.28], [4.32, 6.11, 15.44], [6.48, 7.64, 15.44], [6.48, 9.17, 17.6], [4.32, 10.69, 17.6], [4.32, 6.11, 19.77], [6.48, 7.64, 19.77], [6.48, 9.17, 21.93], [4.32, 10.69, 21.93], [4.32, 6.25, 24.0], [6.48, 7.76, 24.13], [6.48, 9.13, 26.43], [4.32, 10.72, 26.48], [4.41, 5.81, 28.24], [6.48, 7.42, 28.4], [3.62, 2.76, 50.97], [1.19, 0.73, 50.79], [5.37, 0.73, 50.51], [7.35, 10.9, 50.69], [5.57, 0.72, 47.89], [3.2, 2.76, 48.01], [7.53, 2.76, 47.96], [0.82, 0.72, 47.87], [7.55, 2.77, 45.21], [5.18, 0.71, 45.12], [0.86, 0.71, 45.12], [2.81, 10.87, 45.03], [0.9, 0.73, 42.39], [7.18, 2.74, 42.3], [2.86, 2.75, 42.3], [4.81, 0.69, 42.21], [2.9, 2.77, 39.57], [0.53, 0.71, 39.48], [4.85, 0.71, 39.48], [6.8, 10.87, 39.39], [4.89, 0.73, 36.75], [2.52, 2.74, 36.66], [6.84, 2.75, 36.66], [0.15, 0.69, 36.57], [6.91, 2.75, 33.87], [4.53, 0.68, 33.85], [0.15, 0.69, 33.85], [2.11, 10.93, 33.98], [0.34, 0.52, 31.05], [6.53, 2.92, 30.94], [2.24, 2.7, 30.87], [4.13, 0.55, 31.0], [3.62, 10.91, 50.97], [1.19, 8.88, 50.79], [5.37, 8.88, 50.51], [7.35, 6.83, 50.69], [5.57, 8.87, 47.89], [3.2, 10.91, 48.01], [7.53, 10.91, 47.96], [0.82, 8.87, 47.87], [7.55, 10.91, 45.21], [5.18, 8.86, 45.12], [0.86, 8.86, 45.12], [2.81, 6.8, 45.03], [0.9, 8.88, 42.39], [7.18, 10.89, 42.3], [2.86, 10.9, 42.3], [4.81, 8.84, 42.21], [2.9, 10.91, 39.57], [0.53, 8.86, 39.48], [4.85, 8.86, 39.48], [6.8, 6.8, 39.39], [4.89, 8.88, 36.75], [2.52, 10.89, 36.66], [6.84, 10.9, 36.66], [0.15, 8.84, 36.57], [6.86, 10.9, 33.94], [4.5, 8.86, 33.85], [0.18, 8.84, 33.86], [2.12, 6.75, 33.74], [0.28, 8.92, 31.19], [6.49, 10.81, 30.99], [2.3, 10.82, 31.39], [4.12, 8.95, 31.0], [3.62, 6.84, 50.97], [1.19, 4.8, 50.79], [5.37, 4.8, 50.51], [7.35, 2.76, 50.69], [5.57, 4.8, 47.89], [3.2, 6.83, 48.01], [7.53, 6.83, 47.96], [0.82, 4.79, 47.87], [7.55, 6.84, 45.21], [5.18, 4.78, 45.12], [0.86, 4.79, 45.12], [2.81, 2.73, 45.03], [0.9, 4.8, 42.39], [7.18, 6.82, 42.3], [2.86, 6.82, 42.3], [4.81, 4.76, 42.21], [2.9, 6.84, 39.57], [0.53, 4.78, 39.48], [4.85, 4.79, 39.48], [6.8, 2.73, 39.39], [4.89, 4.8, 36.75], [2.52, 6.82, 36.66], [6.84, 6.82, 36.66], [0.15, 4.76, 36.57], [6.89, 6.77, 33.92], [4.48, 4.78, 33.75], [0.21, 4.77, 33.82], [2.09, 2.74, 33.62], [0.31, 4.78, 30.84], [6.44, 6.96, 31.12], [2.27, 6.96, 31.01], [4.1, 4.78, 30.74]], "largest_force_eV_per_A": 0.073}, "run_times": ["structure search with the learned potential PET-MAD and D3 (184 atoms): 216 s on 16 vCPUs (AMD EPYC).", "r²SCAN+rVV10 potentials and edges of a bulk crystal in our DFT code, 2 runs (2 to 4 atoms): 6 to 10 s each on 16 vCPUs (AMD EPYC, Intel Xeon).", "HSE06 band edges of a bulk crystal in our DFT code, 2 runs (2 to 4 atoms): 7 to 11 s each on 16 vCPUs (AMD EPYC, Intel Xeon).", "r²SCAN+rVV10 relaxation of a slab in our DFT code, 3 runs (88 to 184 atoms): 96 to 379 s each on 16 vCPUs (Intel Xeon).", "r²SCAN+rVV10 single point of a slab in our DFT code, 3 runs (88 to 184 atoms): 80 to 823 s each on 16 vCPUs (Intel Xeon)."]}